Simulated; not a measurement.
{"formula": "Mn2Al3Si", "space_group": "Fd-3m", "property": "magnetic ground state among collinear orders", "method": {"name": "r²SCAN", "program": "dft", "known_error": "On metals of V to Ni other than oxides and halides in our tests, it told rightly whether a magnet has a net moment or is an antiferromagnet in 82 of 96, made strong magnets' net moments 14% too large on average, and gave moments to 13 of 22 that have no magnetic order. Its competing phases and elements may have used one too. Put on one zero, their energies agreed within 0.13 meV per atom in nine of ten, but about one magnetic run in fifty ended in another state."}, "notes": ["The moments are spins alone, and a site's is that within a sphere whose radius is about 0.4 of its atom's shortest bond.", "Plain r²SCAN's moments in the antiferromagnetic metals that we tested were about right where the measured ones are large, but 1 to 2 μB too high where those are about 2 μB or less. Plain r²SCAN also gives moments, small or large, to many metals that have no magnetic order."], "caution": "Some of these results are doubtful; see the notes after them.", "values": {"magnetic_order": "antiferromagnetic", "kind_of_order_is_decided_in_this_method": true, "net_moment_μB_per_formula_unit": 0.0, "site_moments_μB": {"Mn": [2.5, -2.5, 2.34, -2.34], "Al": [0.06, -0.06, 0.02, -0.02], "Si": [0.03, -0.03, 0.0]}, "list_of_orders": [{"order": "spins opposed in none of the Mn–Mn pairs at 2.71 Å and all at 3.95 Å", "energy_meV_per_magnetic_atom": -47}, {"order": "the ground state's order (spins opposed in half of the Mn–Mn pairs at 2.71 Å and 3/4 at 3.95 Å)", "energy_meV_per_magnetic_atom": -46}, {"order": "spins opposed in 2/3 of the Mn–Mn pairs at 2.71 Å and 2/3 at 3.95 Å", "energy_meV_per_magnetic_atom": -22}, {"order": "spins opposed in half of the Mn–Mn pairs at 2.71 Å and half at 3.95 Å", "energy_meV_per_magnetic_atom": -11.6}, {"order": "parallel spins", "energy_meV_per_magnetic_atom": 0}]}, "structure": {"origin_choice": 2, "cell": {"a": 10.984}, "sites": [["Mn", "32e", 0.2132, 0.2132, 0.2132], ["Al", "48f", 0.4281, 0.125, 0.125], ["Si", "16c", 0, 0, 0]], "relaxed_in": "r²SCAN", "starting_structure": "a guess, made by putting other elements into another crystal's structure, and relaxing or resizing it with learned potentials"}, "ground_state": {"method": "r²SCAN", "program": "dft", "energy_above_hull_meV_per_atom": 57}, "notes_on_the_results": {"notes": ["By their coarse meshes of k-points, the list's energies can be several meV off.", "Spins are opposed in half of the Mn–Mn pairs at 2.74 Å and in 3/4 at 3.97 Å.", "This is the lowest state found from 26 collinear starts. The list's distances and energies, per Mn, are from rougher runs with fewer k-points, on the structure relaxed from parallel spins. With the two compared states relaxed and with the full k-points, this state lies 60 meV per Mn below parallel spins. The order that is lowest in the list ends 2.6 meV per Mn above this one. The list leaves out further states, from −6.6 up.", "In its magnetic order, a distortion strains the crystal by up to 0.8% and shifts atoms by up to 0.04 Å, which is averaged out in the structure that is given."]}}